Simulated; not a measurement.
{"property": "ideal shear strength", "host": "BN", "host_structure": "wurtzite", "load": "shear on (1 0 -1 0) along [-1 2 -1 0]", "series": ["Ideal strengths of wurtzite BN", "The ideal strength of wurtzite crystals in shear on (1 0 -1 0) along [-1 2 -1 0]"], "definition": "The crystal's (1 0 -1 0) planes, whose normal is z, are sheared evenly towards [-1 2 -1 0], which is x, with its atoms and the other five stresses relaxed. The ideal strength is the first peak of the true stress against the engineering strain, along a path that keeps the cell's periodicity and the symmetry that the load leaves. It is an upper bound for a crystal with no defects, and real ones usually fail far below it.", "method": "r²SCAN, PBEsol and RPBE each relaxed the crystal and followed its own path, in VASP 6.6.1 (a patched build), in a cell of 4 atoms with 5,184 k-points and Gaussian smearing of 0.1 eV. All values are from plane waves to 600 eV and the PAW datasets B_GW and N_GW_new. Stresses were corrected for the basis's Pulay stress. An optimiser of ours relaxed whatever the load's symmetry leaves free, until what was left should change the stress by about 1% or 0.02 GPa, though a point, even the peak, can be some 6% high where the crystal is about to give way. The highest point was then nudged, within that symmetry, and relaxed again more tightly. A fall of under 2% or 0.03 GPa isn't counted as a peak. The peak is the highest calculated point, so its strain can be off by half a step, and its stress can be about 2% low. HSE06 is a single point at r²SCAN's peak, on 375 k-points. Its stress is the slope of its energy along that path, with r²SCAN's change to the finer mesh added, so it only estimates its own peak. The runs had no spin. r²SCAN's path was tested near its highest stress, and further back if it was unstable there. The test took the phonons by finite displacements (Phonopy), at the 8 wavevectors of a supercell of 32 atoms with 96 k-points, and long waves in every direction from the elastic constants under that stress. It misses instabilities at other wavevectors, and any that has healed by that strain. Wavevectors are in the conventional cell's reciprocal vectors. Gaps are those on the k-mesh. There is no spin–orbit coupling, zero-point motion or temperature.", "known_errors": "On the cases calculated so far, the main method missed its check against published measurements, most of them taken from abstracts or at second hand: a crystal's lowest limit in shear differed from the stress at an indenter's first pop-in by 38% (1.9 GPa) at the median of 22 crystals, and was the higher in 12, and the order was right in 83% of the pairs whose measurements differ by over 30%. In a sample of cases, a finer k-mesh with less smearing moved most peaks by under 1%, but several metals' by up to 7%. Where a curve pauses, the mesh can also decide whether that pause counts as the first peak, and so change the value severalfold. Single points in a second code, our DFT code, on the same structures gave most peak stresses within 2%, and all over 1 GPa within 6%. Where PBEsol's peak was estimated in the same way as HSE06's, as a test, it missed that functional's own by 1% at the median, but by over 10% in a few cases.", "peak_stress_GPa": {"r2SCAN": 70.7, "PBEsol": 75.1, "RPBE": 66.6, "HSE06": 77.5}, "agreement": "The methods span 10.9 GPa, or 15% of their mean size.", "strain_at_the_peak_percent": {"r2SCAN": 22.8, "PBEsol": 26.2, "RPBE": 22.8}, "how_the_path_ends": {"r2SCAN, PBEsol and RPBE": "The stress passes through a smooth peak."}, "earlier_instability": "In r²SCAN no tested phonon or long wave is clearly unstable at a strain of 21.0%, where the stress is 99% of its highest.", "peak_stress_over_modulus_under_this_load_r2SCAN": 0.168, "unstrained_crystal": {"space_group": "P6_3mc (186)", "conventional_cell_to_which_the_indices_refer": {"r2SCAN": {"a_ang": 2.544, "c_ang": 4.209, "gamma": 120.0}, "PBEsol": {"a_ang": 2.542, "c_ang": 4.204, "gamma": 120.0}, "RPBE": {"a_ang": 2.568, "c_ang": 4.245, "gamma": 120.0}}, "modulus_under_this_load_from_the_elastic_constants_r2SCAN_GPa": 420, "the_same_from_a_parabola_through_the_path's_first_three_points_r2SCAN_GPa": 421, "structure_r2SCAN": {"cell_ang": [[-1.272, 0.0, 2.203], [2.544, 0.0, 0.0], [0.0, 4.209, 0.0]], "atoms_ang": ["B 1.272 0.005 0.734", "B 0.000 2.109 1.469", "N 1.272 1.582 0.734", "N 0.000 3.686 1.469"]}}, "path_r2SCAN": {"columns": ["strain_percent", "stress_GPa", "energy_meV_per_atom", "volume_change_percent", "strain_along_z_percent", "the_B–N_bond_that_stretches_most_ang", "gap_eV"], "rows": ["0.0 | 0.0 | 0.0 | 0.0 | 0.0 | 1.561 | 5.72", "1.4 | 5.88 | 1.5 | 0.0 | 0.0 | 1.568 | 5.67", "3.5 | 14.6 | 9.4 | 0.1 | 0.1 | 1.579 | 5.6", "7.0 | 28.7 | 37.4 | 0.2 | 0.4 | 1.599 | 5.47", "10.5 | 41.7 | 83.0 | 0.5 | 0.9 | 1.621 | 5.09", "14.0 | 53.3 | 144.5 | 0.9 | 1.5 | 1.645 | 4.41", "17.5 | 63.0 | 219.6 | 1.5 | 2.3 | 1.673 | 3.79", "21.0 | 69.7 | 304.2 | 2.3 | 3.2 | 1.716 | 3.3", "22.8 | 70.7 | 347.5 | 3.0 | 3.6 | 1.754 | 3.11", "23.6 | 69.3 | 367.7 | 3.7 | 3.9 | 1.788 | 3.06"]}, "tests_of_stability_r2SCAN": {"columns": ["strain_percent", "lowest_phonon", "stiffness_of_the_softest_long_wave_GPa"], "rows": ["21.0 | 9.81 THz at q = (0, 0, 0.5) | 132.7"]}, "path_PBEsol_strain_percent_and_stress_GPa": "0.0 0.0; 1.4 5.67; 3.5 14.1; 7.0 27.7; 10.5 40.5; 14.0 51.9; 17.5 61.6; 21.0 69.5; 24.5 74.9; 26.2 75.1; 27.1 74.4", "path_RPBE_strain_percent_and_stress_GPa": "0.0 0.0; 1.4 5.42; 3.5 13.5; 7.0 26.5; 10.5 38.6; 14.0 49.4; 17.5 58.4; 21.0 65.3; 22.8 66.6; 23.6 65.9", "at_the_highest_stress_r2SCAN": {"space_group": "P2_1 (4)", "stresses_xx_yy_zz_yz_xz_xy_GPa_tension_positive": [0.01, 0.03, -0.01, 0.0, 70.7, 0.0], "bonds_in_the_cell_with_their_lengths_unstrained_and_here_ang": ["2 B–N: 1.56 to 1.75", "2 B–N: 1.56 to 1.59", "2 B–N: 1.58 to 1.55", "2 B–N: 1.56 to 1.48"], "structure": {"cell_ang": [[-0.769, 0.0, 2.283], [2.54, 0.0, 0.0], [0.0, 4.19, 0.0]], "atoms_ang": ["B 1.401 0.015 0.739", "B 0.370 2.110 1.544", "N 1.464 1.564 0.718", "N 0.308 3.659 1.566"]}}, "gaps_there_on_HSE06's_mesh_eV": {"HSE06": 4.37, "r2SCAN": 3.45}, "run_times": ["r²SCAN relaxation of the crystal, in VASP (4 atoms): 133 s on 16 vCPUs (AMD EPYC).", "r²SCAN relaxations along the path, in VASP, 2 runs (4 atoms): 833 to 1,340 s each on 16 vCPUs (AMD EPYC).", "HSE06 single point at the peak, in VASP (4 atoms): 304 s on 32 vCPUs (Intel Xeon).", "r²SCAN single point at the peak, in VASP (4 atoms): 21 s on 16 vCPUs (AMD EPYC).", "r²SCAN phonons and stiffness of the unstrained crystal, in VASP (32 atoms): 1,025 s on 32 vCPUs (Intel Xeon).", "r²SCAN phonons and stiffness of the strained crystal, in VASP (32 atoms): 1,545 s on 32 vCPUs (AMD EPYC).", "PBEsol relaxation of the crystal, in VASP (4 atoms): 25 s on 16 vCPUs (AMD EPYC).", "PBEsol relaxations along the path, in VASP (4 atoms): 612 s on 16 vCPUs (Intel Xeon).", "RPBE relaxation of the crystal, in VASP (4 atoms): 20 s on 16 vCPUs (AMD EPYC).", "RPBE relaxations along the path, in VASP (4 atoms): 968 s on 16 vCPUs (Intel Xeon)."]}